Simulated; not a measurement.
{"title": "Diffusion of Ru through TiC, as an interstitial", "series": ["Guests in TiC, between the sites", "Ru in conducting carbides, between the sites"], "method": "Plane-wave PAW DFT in our DFT code, in a neutral periodic cell of the ideal crystal, of fixed size, at 0 K, with no zero-point energy or spin–orbit coupling. The learned potential PET-OMat-S 1.0 proposed starting structures, and gives none of the values. r²SCAN relaxed them with quicker settings: a 2×2×2 k-mesh, a smearing of 0.2 eV, coarser grids, larger cores for a host's late metals, and plane waves that fade out around 390 eV. r²SCAN's energies are single points at those structures, on a 6×6×6 mesh (interpolated from a coarser one) with that cutoff at 450 eV and a search for lower electronic and magnetic states, and are extrapolated from a smearing of 0.1 eV to none. PBEsol, RPBE and optB86b-vdW gave single points on the coarse mesh, with spin only where r²SCAN has moments and with those structures stretched to each one's own lattice, and take r²SCAN's correction for the mesh. HSE06 did likewise at r²SCAN's lattice, for r²SCAN's lowest form and highest saddle alone, though a hybrid on so coarse a mesh is unreliable in a conductor.", "search": "The potential found 13 forms and tried 77 paths between them. r²SCAN then made 27 relaxations, screened the saddles that could matter by single points, and made 17 climbing-image elastic bands, from bent starts. No saddle's vibrations were calculated. The search lets the guest push out a host atom that stays near, but adds no other defect to the ideal crystal. This is diffusion through the perfect lattice, while in a real film grain boundaries are often much faster.", "definitions": "The migration barrier is the highest saddle of the lowest path found on which the guest can travel without end, over the defect's lowest form. The highest saddle over the guest's own element is the solution energy plus the barrier. The guest comes from hexagonal close-packed Ru. The host's formation energy takes its carbon from diamond. A relaxation volume is by how much the defect would swell a free crystal, and directions are on the conventional cell's three axes.", "known_errors": "Interstitials' barriers in compounds haven't been checked against measurements. In tests, a final mesh 1.6 times as dense moved 9 barriers by 0.01 eV on average (0.4% of their size, and 0.03 eV at most), and 21 vacancies' formation energies by 0.03 eV on average (1.4% of their size, and 0.13 eV at most). Cells of twice the size moved 14 barriers by 0.09 eV on average (3.0% of their size, and 0.39 eV at most), and 12 vacancies' formation energies by 0.07 eV on average (2.3% of their size, and 0.29 eV at most). VASP in our DFT code's place moved 7 barriers by 0.01 eV on average (0.3% of their size, and 0.02 eV at most), and 4 vacancies' formation energies by 0.01 eV on average (0.3% of their size, and 0.02 eV at most). The search can miss a lower path or form. Of 53 routes that a test searched again, twice as hard and with other potentials, 4 ended with a saddle or a resting form over 0.1 eV lower, and 2 with one that much higher, by up to 23% of the barrier. ", "host": {"name": "TiC", "structure": "rock salt", "space_group": "Fm-3m (225)", "r²SCAN lattice constants, Å": [4.328, 4.328, 4.328], "r²SCAN bulk modulus, GPa": 263, "supercell": "128 sites, at least 12.24 Å from their images", "formation energy, eV per atom": {"r²SCAN": -1.04, "PBEsol": -0.93, "RPBE": -0.88, "optB86b-vdW": -0.97}, "r²SCAN mean Bader charges, e": {"Ti": 1.79, "C": -1.79}, "r²SCAN chemical potentials, in eV from the pure elements'": {"Ti-rich (where C vacancies cost nothing)": {"Ti": -1.29, "C": -0.8}, "C-rich": {"Ti": -2.09, "C": 0.0}}}, "values": {"migration barrier, eV": {"r²SCAN": 1.18, "PBEsol": 1.43, "RPBE": 1.28, "optB86b-vdW": 1.24, "HSE06": 1.51}, "solution energy, eV": {"r²SCAN": 7.85, "PBEsol": 7.59, "RPBE": 7.29, "optB86b-vdW": 7.72}, "highest saddle over the guest's own element, eV": {"r²SCAN": 9.03, "PBEsol": 9.02, "RPBE": 8.57, "optB86b-vdW": 8.97}, "directions": "That barrier is for travel in all three dimensions.", "agreement": "r²SCAN, PBEsol, RPBE and optB86b-vdW put the migration barrier from 1.18 to 1.43 eV, a spread of 21% of r²SCAN's value."}, "rates": {"about": "Each is log₁₀ of a rate in s⁻¹, as ν exp(−E/kT) with that functional's energy. ν is 5.5 THz, the frequency in a sine-shaped well of the limiting hop's r²SCAN height, length and mass. That leaves out the entropy and the number of equivalent hops, which can add two or more decades, and an error of 0.1 eV is 0.75 decades at 400 °C.", "one interstitial's passages over the highest saddle": {"100 °C": {"r²SCAN": -3.2, "PBEsol": -6.6, "RPBE": -4.6, "optB86b-vdW": -4.1}, "400 °C": {"r²SCAN": 3.9, "PBEsol": 2.0, "RPBE": 3.1, "optB86b-vdW": 3.4}, "800 °C": {"r²SCAN": 7.2, "PBEsol": 6.0, "RPBE": 6.7, "optB86b-vdW": 6.9}}}, "the lowest form, in r²SCAN": {"form": "The guest lies off the sites, 0.74 Å from the nearest. Empty or shared site: C (0.7 Å from the guest). An atom of C (2.2 Å from the guest) lies off the sites, 1.51 Å from an atom of C.", "guest's nearest atoms' distances, Å": {"C": [2.2, 2.34, 2.41, 2.5], "Ti": [2.2, 2.23, 2.28, 2.76, 2.79, 2.83]}, "guest's Bader charge, e": -0.43, "guest's Bader volume, Å³": 15.5, "guest's moment, μB": 0.0, "relaxation volume, Å³": 20.9, "atoms around the guest (x y z from it, Å)": "C 0.50 -1.32 -1.68; Ti -0.64 2.05 -0.49; Ti 2.10 -0.66 -0.34; Ti -0.60 -0.59 2.12; C 1.63 1.63 -0.36; C -0.50 1.62 1.72; C 1.67 -0.51 1.80; Ti -0.47 -2.71 -0.24; Ti -2.74 -0.43 -0.32; Ti -0.72 -0.20 -2.73; Ti 1.65 1.66 1.78; C 1.55 -0.57 -2.44; C -0.53 1.82 -2.57; C -2.69 1.76 -0.36; C -0.49 -2.66 1.88; C -2.68 -0.47 1.86; C 1.83 -2.74 -0.27; C -0.36 -2.39 -2.39; Ti 1.66 1.73 -2.49"}, "the highest saddle, in r²SCAN": {"on a hop in which": "the guest moves 0.87 Å", "guest's nearest atoms' distances, Å": {"C": [1.82, 2.0, 2.0, 2.32], "Ti": [2.1, 2.33, 2.33]}, "guest's Bader charge, e": 0.18, "guest's Bader volume, Å³": 12.0, "guest's moment, μB": 0.0, "relaxation volume, Å³": 25.1, "atoms around the guest (x y z from it, Å)": "C -0.78 1.43 -0.80; C -0.69 -1.07 1.55; C 1.55 -1.07 -0.70; Ti -1.00 -1.54 -1.02; C 1.44 1.11 1.43; Ti -0.80 1.32 1.74; Ti 1.74 1.32 -0.81; Ti 1.60 -1.12 1.59; Ti -2.88 1.13 -0.70; Ti -0.69 1.13 -2.89; C -2.94 -1.09 -0.73; C -0.72 -1.09 -2.95; Ti -2.86 -1.05 1.46; Ti 1.47 -1.05 -2.87; C -2.87 1.14 1.50; C 1.50 1.14 -2.88"}, "path": {"about": "Energies here are r²SCAN's with the quicker settings, over form A, which is the lowest with the final ones. These hops can be repeated without end, and each round advances the guest by 1.53 Å along [1 0 -1] on average.", "forms": {"A": {"energy, eV": 0.0, "form": "The guest lies off the sites, 0.74 Å from the nearest. Empty or shared site: C (0.7 Å from the guest). An atom of C (2.2 Å from the guest) lies off the sites, 1.51 Å from an atom of C."}, "B": {"energy, eV": 0.73, "form": "The guest lies off the sites, 1.04 Å from the nearest. Empty or shared site: Ti (1.0 Å from the guest). An atom of Ti (2.0 Å from the guest) lies off the sites, 1.95 Å from an atom of C."}, "C": {"energy, eV": 0.85, "form": "The guest lies off the sites, 1.23 Å from the nearest."}}, "hops": [{"from": "B", "to": "C", "in which": "the guest moves 0.87 Å", "top, eV": 1.21}, {"from": "C", "to": "B", "in which": "the guest moves 0.87 Å", "top, eV": 1.21}, {"from": "B", "to": "B", "in which": "the guest moves 1.2 Å and an atom of Ti moves 1.16 Å", "top, eV": 1.17}]}, "run_times": ["r²SCAN relaxation of the perfect supercell, in our DFT code (128 atoms): 61 s on 16 vCPUs (AMD EPYC).", "r²SCAN single points at the full cutoff, on the fine mesh with a search for lower electronic states, and on the coarse mesh, in our DFT code, 6 runs (128 to 129 atoms): 269 to 1,454 s each on 32 vCPUs (AMD EPYC, Intel Xeon).", "single points in PBEsol, RPBE, optB86b-vdW, in our DFT code, 2 runs (128 to 129 atoms): 108 to 790 s each on 8 vCPUs (AMD EPYC, Intel Xeon).", "relaxations of a reference crystal or molecule in each functional, in our DFT code, 8 runs (2 to 8 atoms): 5 to 13 s each on 8 vCPUs (AMD EPYC).", "a search for forms and paths with the learned potential PET-OMat-S 1.0, which only proposes structures (129 atoms): 2,265 s on 8 vCPUs (AMD EPYC).", "a stretch of the search for the lowest path, which is many r²SCAN relaxations and elastic bands, in our DFT code, 5 runs (129 atoms): 98 to 3,117 s each on 16 vCPUs (AMD EPYC, Intel Xeon).", "single points in HSE06, in our DFT code (129 atoms): 55 s on one H200."]}